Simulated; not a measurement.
{"material": "F-43m CdTe(110) on P4₂/nmc ZrO₂(100)", "family": "junctions of semiconductors and insulators", "design": {"substrate": "ZrO2 P4_2/nmc", "film": "CdTe", "fit": 1}, "method": "One abrupt interface between two stoichiometric slabs in vacuum, at 0 K, with the film strained to the substrate. Indices are on the axes of each space group's standard setting. Each crystal was relaxed beforehand in r²SCAN+rVV10 in VASP. The learned potential PET-MAD ranked its faces and endings, and with D3 chose the arrangement, and but for magnetic metals and some other magnets set the film's thinning and inner displacements and each slab's far face, which DFT holds as they are. r²SCAN+rVV10 in our DFT code (PAW, 480 eV, dipole correction) relaxed up to 6 Å on each side of the interface, and the same atoms of each slab alone, for up to three pairs of endings. The values are those of the pair with the highest work of separation less the cost of its two cuts, which is the potential's less what the bare slabs gain in DFT. Band edges are those of the unstrained bulk crystals in HSE06, plus any spin–orbit shift from r²SCAN in VASP, lined up by the atoms' potentials in each slab's middle, and followed to the interface along any field there.", "check_against_measurements": {"summary": "The valence offsets were compared with published measurements on 103 pairs, whatever face was measured, and the conduction offsets on 40, many of them derived from measured gaps. They were 0.91 and 0.93 eV off (root mean square). Half of the valence offsets were within 0.38 eV, but 19 missed by over 1 eV, and the worst by 3.9 eV. Sorted afterwards, those with a face that is said to be made neutral by a partly filled plane, or with a warning of a field, did no better than predicting no change, and those with a gap of over 6 eV were about 1.2 eV off. The work and the dipole are unchecked. About a fifth of the library was added after this comparison: most of its magnets, ordered alloys and semimetals, every crystal of over 24 atoms, and those with Pr, Nd or a noble gas.", "properties": {"valence offset": {"bar": "missed, with a mean error in a change of 0.92 eV, against a bar of 0.35 and 1.76 for predicting no change", "least_change_taken_as_resolved": "0.95 eV"}, "conduction offset": {"bar": "missed, with a mean error in a change of 0.70 eV, against a bar of 0.35 and 1.42 for predicting no change", "least_change_taken_as_resolved": "0.95 eV"}}}, "known_limit": "Our DFT code often warns that a k-mesh, which is shifted off Γ, lacks the crystal's symmetry. For 107 bulk crystals with that warning, the HSE06 gaps were within 0.1 eV of VASP's. Its effect on the slabs is untested.", "warnings": ["Nothing tests how far the two crystals would react in time, or whether this interface could be grown. Other faces, endings or oxygen contents can give very different values."], "substrate": {"formula": "ZrO2", "space_group": "P4_2/nmc", "lattice_lengths_A": [3.596, 3.596, 5.201], "face": "(100)", "cells_in_the_ending": 1, "outer_planes_before_relaxing": "ZrO₂, ZrO₂ at 1.8 Å", "on_the_relaxed_bare_face": "each element's outermost atom lies at a depth of 0.0 Å for O and 0.3 Å for Zr", "hse06_gap_eV": 5.69, "r2scan_rvv10_gap_without_spin_orbit_coupling_eV": 4.58, "spin_orbit_coupling_included": true, "bare_ionisation_energy_eV": 7.11, "bare_electron_affinity_eV": 1.42}, "film": {"formula": "CdTe", "space_group": "F-43m", "lattice_lengths_A": [6.527, 6.527, 6.527], "face": "(110)", "cells_in_the_ending": 1, "outer_planes_before_relaxing": "CdTe, CdTe at 2.3 Å", "on_the_relaxed_bare_face": "each element's outermost atom lies at a depth of 0.0 Å for Te and 0.9 Å for Cd", "note": "The lattice lengths are the unstrained crystal's, and the bare levels the strained film's.", "hse06_gap_eV": 1.29, "r2scan_rvv10_gap_without_spin_orbit_coupling_eV": 1.17, "spin_orbit_coupling_included": true, "bare_ionisation_energy_eV": 5.37, "bare_electron_affinity_eV": 4.08}, "fit": "2 cells of CdTe(110) on 3 of ZrO₂(100), with [001] along [011], in 56.1 Å² and 139 atoms; the film is strained by −2.4% and −4.6% in the plane and +3.6% along its normal", "values": {"valence_offset_eV": 2.71, "conduction_offset_eV": -1.69, "work_of_separation_J_per_m2": 0.47, "shortest_distance_across_A": 2.26, "interface_dipole_eV": 0.97, "alignment": "straddling (type I), with the lower conduction edge in CdTe and the higher valence edge in CdTe"}, "standard_errors": {}, "definitions": {"valence_offset_eV": "The film's valence edge less the substrate's.", "conduction_offset_eV": "The film's conduction edge less the substrate's.", "work_of_separation_J_per_m2": "The energy to part the interface into two relaxed slabs, with the film still strained.", "shortest_distance_across_A": "The shortest distance between an atom of the substrate and one of the film.", "interface_dipole_eV": "How far joining raises the film's levels against the substrate's, from where a common vacuum level puts them."}, "search": ["the learned potential PET-MAD, with D3's dispersion, relaxed 32 placings, and has a work of separation of 0.52 J/m² for this one", "ZrO₂ ends, before relaxing and in one cell of its face, in ZrO₂, ZrO₂ at 1.8 Å", "CdTe ends, before relaxing and in one cell of its face, in CdTe, CdTe at 2.3 Å"], "other_endings": [], "bonding": "shortest distance across 2.26 Å (Cd–O, the film's atom first); contacts within 1.17 times their covalent radii and 0.7 Å of both atoms' shortest: Cd–O 3.6 per nm² at 2.26–2.32 Å, Te–Zr 3.6 per nm² at 3.02–3.20 Å", "structure": {"cell_A": [[3.596, 5.201, 0.0], [-7.192, 5.201, 0.0], [0.0, 0.0, 56.0]], "symbols": "Zr O O Zr O O Zr O O Zr O O Zr O O Zr O O Zr O O Zr O O Zr O O Zr O O Zr O O Zr O O Zr O O Zr O O Zr O O Zr O O Zr O O Zr O O Zr O O Zr O O Zr O O Zr O O Zr O O Zr O O Zr O O Zr O O Zr O O Zr O O Zr O O Zr O O Zr O O Zr O O Zr O O Cd Te Cd Te Cd Te Cd Te Cd Te Cd Te Cd Te Cd Te Cd Te Cd Te Cd Te Cd Te Cd Te Cd Te Cd Te Cd Te Cd Te Cd Te Cd Te Cd Te", "substrate_atoms": 99, "positions_from_the_learned_potential_A": [[-3.6, 7.31, 7.16], [-1.8, 6.18, 6.82], [-1.8, 8.63, 6.87], [-1.8, 4.76, 8.42], [-3.59, 5.95, 8.68], [-3.6, 8.59, 8.71], [-3.59, 7.75, 10.65], [-1.8, 6.8, 10.64], [-5.4, 4.19, 10.49], [-1.8, 5.2, 12.33], [-3.6, 6.24, 12.33], [-3.6, 8.84, 12.33], [-3.6, 7.8, 14.13], [-1.8, 6.76, 14.13], [-5.39, 4.16, 14.13], [-1.8, 5.2, 15.93], [-3.6, 6.24, 15.93], [-3.6, 8.84, 15.93], [-3.6, 7.8, 17.72], [-1.8, 6.76, 17.72], [-5.39, 4.16, 17.72], [-1.8, 5.2, 19.52], [-3.6, 6.24, 19.52], [-3.6, 8.84, 19.52], [-3.61, 7.7, 21.21], [-1.79, 6.87, 21.12], [-5.2, 4.21, 21.38], [-1.75, 4.8, 23.49], [-3.58, 6.15, 23.05], [-3.6, 8.81, 22.94], [-3.61, 7.61, 24.56], [-1.97, 6.31, 25.01], [-1.9, 8.84, 24.82], [-0.0, 2.11, 7.16], [-5.39, 6.18, 6.82], [1.8, 3.43, 6.87], [-5.39, 4.76, 8.42], [0.0, 0.75, 8.68], [-0.0, 3.39, 8.71], [0.0, 2.55, 10.65], [-5.39, 6.8, 10.64], [1.8, 4.19, 10.49], [-5.39, 5.2, 12.33], [0.0, 1.04, 12.33], [0.0, 3.64, 12.33], [0.0, 2.6, 14.13], [-5.39, 6.76, 14.13], [1.8, 4.16, 14.13], [-5.39, 5.2, 15.93], [0.0, 1.04, 15.93], [0.0, 3.64, 15.93], [0.0, 2.6, 17.72], [-5.39, 6.76, 17.72], [1.8, 4.16, 17.72], [-5.39, 5.2, 19.52], [0.0, 1.04, 19.52], [0.0, 3.64, 19.52], [-0.01, 2.6, 21.24], [-5.43, 6.77, 21.26], [1.69, 4.2, 21.32], [-5.34, 4.97, 23.27], [0.11, 0.88, 23.3], [-0.07, 3.49, 23.11], [0.13, 2.34, 24.8], [-5.19, 6.38, 25.16], [1.85, 3.69, 24.8], [-0.0, 7.31, 7.16], [1.8, 6.18, 6.82], [-1.8, 3.43, 6.87], [1.8, 4.76, 8.42], [0.0, 5.95, 8.68], [-3.6, 3.39, 8.71], [0.0, 7.75, 10.65], [-1.8, 1.6, 10.64], [-1.8, 4.19, 10.49], [1.8, 5.2, 12.33], [0.0, 6.24, 12.33], [-3.6, 3.64, 12.33], [-3.6, 2.6, 14.13], [-1.8, 1.56, 14.13], [-1.8, 4.16, 14.13], [1.8, 5.2, 15.93], [0.0, 6.24, 15.93], [-3.6, 3.64, 15.93], [-3.6, 2.6, 17.72], [-1.8, 1.56, 17.72], [-1.8, 4.16, 17.72], [1.8, 5.2, 19.52], [0.0, 6.24, 19.52], [-3.6, 3.64, 19.52], [-3.58, 2.6, 21.27], [-1.78, 1.55, 21.42], [-1.84, 4.2, 21.37], [1.79, 5.08, 23.24], [-0.17, 6.07, 23.11], [-3.46, 3.5, 23.3], [-0.24, 7.37, 24.79], [-1.92, 1.45, 24.7], [-1.13, 3.88, 25.33], [2.19, 4.31, 48.33], [-0.42, 4.5, 49.18], [-1.1, 3.5, 46.65], [-0.3, 0.81, 46.48], [2.44, 4.71, 44.16], [-0.34, 4.64, 44.16], [-1.15, 3.41, 41.77], [-0.34, 0.74, 41.77], [2.44, 4.71, 39.38], [-0.34, 4.64, 39.38], [-1.15, 3.41, 36.99], [-0.34, 0.74, 36.99], [2.44, 4.71, 34.6], [-0.34, 4.64, 34.6], [-1.15, 3.41, 32.21], [-0.34, 0.74, 32.21], [2.57, 4.64, 29.85], [-0.24, 4.63, 29.87], [-1.2, 3.52, 27.55], [-0.61, 0.71, 27.41], [-1.41, 6.91, 48.33], [-4.02, 7.1, 49.18], [-4.69, 6.1, 46.65], [-3.89, 3.41, 46.48], [-1.15, 7.31, 44.16], [-3.93, 7.24, 44.16], [-4.75, 6.01, 41.77], [-3.93, 3.34, 41.77], [-1.15, 7.31, 39.38], [-3.93, 7.24, 39.38], [-4.75, 6.01, 36.99], [-3.93, 3.34, 36.99], [-1.15, 7.31, 34.6], [-3.93, 7.24, 34.6], [-4.75, 6.01, 32.21], [-3.93, 3.34, 32.21], [-1.31, 7.18, 29.98], [-4.05, 7.11, 29.67], [-5.09, 5.61, 27.33], [-3.92, 3.16, 27.63]], "relaxed_positions_A": [[-3.6, 7.31, 7.16], [-1.8, 6.18, 6.82], [-1.8, 8.63, 6.87], [-1.8, 4.76, 8.42], [-3.59, 5.95, 8.68], [-3.6, 8.59, 8.71], [-3.59, 7.75, 10.65], [-1.8, 6.8, 10.64], [-5.4, 4.19, 10.49], [-1.8, 5.2, 12.33], [-3.6, 6.24, 12.33], [-3.6, 8.84, 12.33], [-3.6, 7.8, 14.13], [-1.8, 6.76, 14.13], [-5.39, 4.16, 14.13], [-1.8, 5.2, 15.93], [-3.6, 6.24, 15.93], [-3.6, 8.84, 15.93], [-3.6, 7.8, 17.72], [-1.8, 6.76, 17.72], [-5.39, 4.16, 17.72], [-1.8, 5.2, 19.52], [-3.6, 6.24, 19.52], [-3.6, 8.84, 19.52], [-3.61, 7.7, 21.22], [-1.79, 6.86, 21.12], [-5.22, 4.21, 21.38], [-1.76, 4.81, 23.48], [-3.59, 6.16, 23.05], [-3.6, 8.81, 22.97], [-3.61, 7.59, 24.58], [-1.96, 6.3, 25.01], [-1.89, 8.83, 24.84], [-0.0, 2.11, 7.16], [-5.39, 6.18, 6.82], [1.8, 3.43, 6.87], [-5.39, 4.76, 8.42], [0.0, 0.75, 8.68], [-0.0, 3.39, 8.71], [0.0, 2.55, 10.65], [-5.39, 6.8, 10.64], [1.8, 4.19, 10.49], [-5.39, 5.2, 12.33], [0.0, 1.04, 12.33], [0.0, 3.64, 12.33], [0.0, 2.6, 14.13], [-5.39, 6.76, 14.13], [1.8, 4.16, 14.13], [-5.39, 5.2, 15.93], [0.0, 1.04, 15.93], [0.0, 3.64, 15.93], [0.0, 2.6, 17.72], [-5.39, 6.76, 17.72], [1.8, 4.16, 17.72], [-5.39, 5.2, 19.52], [0.0, 1.04, 19.52], [0.0, 3.64, 19.52], [-0.01, 2.59, 21.24], [-5.43, 6.78, 21.23], [1.71, 4.18, 21.32], [-5.35, 4.96, 23.29], [0.11, 0.9, 23.26], [-0.07, 3.5, 23.1], [0.11, 2.33, 24.78], [-5.21, 6.36, 25.15], [1.84, 3.68, 24.8], [-0.0, 7.31, 7.16], [1.8, 6.18, 6.82], [-1.8, 3.43, 6.87], [1.8, 4.76, 8.42], [0.0, 5.95, 8.68], [-3.6, 3.39, 8.71], [0.0, 7.75, 10.65], [-1.8, 1.6, 10.64], [-1.8, 4.19, 10.49], [1.8, 5.2, 12.33], [0.0, 6.24, 12.33], [-3.6, 3.64, 12.33], [-3.6, 2.6, 14.13], [-1.8, 1.56, 14.13], [-1.8, 4.16, 14.13], [1.8, 5.2, 15.93], [0.0, 6.24, 15.93], [-3.6, 3.64, 15.93], [-3.6, 2.6, 17.72], [-1.8, 1.56, 17.72], [-1.8, 4.16, 17.72], [1.8, 5.2, 19.52], [0.0, 6.24, 19.52], [-3.6, 3.64, 19.52], [-3.58, 2.59, 21.27], [-1.78, 1.55, 21.39], [-1.84, 4.2, 21.36], [1.79, 5.06, 23.24], [-0.17, 6.08, 23.1], [-3.46, 3.52, 23.3], [-0.24, 7.37, 24.79], [-1.91, 1.42, 24.69], [-1.16, 3.86, 25.31], [2.18, 4.34, 48.35], [-0.42, 4.52, 49.21], [-1.1, 3.53, 46.68], [-0.3, 0.83, 46.5], [2.44, 4.73, 44.19], [-0.34, 4.67, 44.19], [-1.15, 3.43, 41.8], [-0.34, 0.77, 41.8], [2.44, 4.73, 39.41], [-0.34, 4.67, 39.41], [-1.15, 3.43, 37.01], [-0.34, 0.77, 37.01], [2.44, 4.73, 34.62], [-0.34, 4.67, 34.62], [-1.15, 3.43, 32.23], [-0.34, 0.77, 32.23], [2.58, 4.65, 29.89], [-0.23, 4.66, 29.9], [-1.19, 3.58, 27.56], [-0.62, 0.74, 27.46], [-1.41, 6.94, 48.35], [-4.02, 7.12, 49.21], [-4.7, 6.13, 46.68], [-3.9, 3.43, 46.5], [-1.15, 7.34, 44.19], [-3.94, 7.27, 44.19], [-4.75, 6.04, 41.8], [-3.94, 3.37, 41.8], [-1.15, 7.34, 39.41], [-3.94, 7.27, 39.41], [-4.75, 6.04, 37.01], [-3.94, 3.37, 37.01], [-1.15, 7.34, 34.62], [-3.94, 7.27, 34.62], [-4.75, 6.04, 32.23], [-3.94, 3.37, 32.23], [-1.32, 7.2, 30.01], [-4.06, 7.12, 29.66], [-5.12, 5.55, 27.32], [-3.9, 3.13, 27.65]], "largest_force_eV_per_A": 0.055}, "run_times": ["structure search with the learned potential PET-MAD and D3 (139 atoms): 406 s on 16 vCPUs (AMD EPYC).", "r²SCAN+rVV10 potentials and edges of a bulk crystal in our DFT code, 2 runs (2 to 6 atoms): 4 s each on 16 vCPUs (AMD EPYC).", "HSE06 band edges of a bulk crystal in our DFT code, 2 runs (2 to 6 atoms): 6 to 9 s each on 16 vCPUs (AMD EPYC).", "r²SCAN+rVV10 relaxation of a slab in our DFT code, 3 runs (40 to 139 atoms): 33 to 359 s each on 16 vCPUs (AMD EPYC).", "r²SCAN+rVV10 single point of a slab in our DFT code, 3 runs (40 to 139 atoms): 34 to 221 s each on 16 vCPUs (AMD EPYC)."]}